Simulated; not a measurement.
{"material": "Ibam SiS₂(100) on P6₃/mmc MoTe₂(0001)", "family": "junctions of semiconductors and insulators", "design": {"substrate": "MoTe2", "film": "SiS2", "fit": 1}, "method": "One abrupt interface between two stoichiometric slabs in vacuum, at 0 K, with the film strained to the substrate. Indices are on the axes of each space group's standard setting. Each crystal was relaxed beforehand in r²SCAN+rVV10 in VASP. The learned potential PET-MAD ranked its faces and endings, and with D3 chose the arrangement, and but for magnetic metals and some other magnets set the film's thinning and inner displacements and each slab's far face, which DFT holds as they are. r²SCAN+rVV10 in our DFT code (PAW, 480 eV, dipole correction) relaxed up to 6 Å on each side of the interface, and the same atoms of each slab alone, for up to three pairs of endings. The values are those of the pair with the highest work of separation less the cost of its two cuts, which is the potential's less what the bare slabs gain in DFT. Band edges are those of the unstrained bulk crystals in HSE06, plus any spin–orbit shift from r²SCAN in VASP, lined up by the atoms' potentials in each slab's middle, and followed to the interface along any field there.", "check_against_measurements": {"summary": "The valence offsets were compared with published measurements on 103 pairs, whatever face was measured, and the conduction offsets on 40, many of them derived from measured gaps. They were 0.91 and 0.93 eV off (root mean square). Half of the valence offsets were within 0.38 eV, but 19 missed by over 1 eV, and the worst by 3.9 eV. Sorted afterwards, those with a face that is said to be made neutral by a partly filled plane, or with a warning of a field, did no better than predicting no change, and those with a gap of over 6 eV were about 1.2 eV off. The work and the dipole are unchecked. About a fifth of the library was added after this comparison: most of its magnets, ordered alloys and semimetals, every crystal of over 24 atoms, and those with Pr, Nd or a noble gas.", "properties": {"valence offset": {"bar": "missed, with a mean error in a change of 0.92 eV, against a bar of 0.35 and 1.76 for predicting no change", "least_change_taken_as_resolved": "0.95 eV"}, "conduction offset": {"bar": "missed, with a mean error in a change of 0.70 eV, against a bar of 0.35 and 1.42 for predicting no change", "least_change_taken_as_resolved": "0.95 eV"}}}, "known_limit": "Our DFT code often warns that a k-mesh, which is shifted off Γ, lacks the crystal's symmetry. For 107 bulk crystals with that warning, the HSE06 gaps were within 0.1 eV of VASP's. Its effect on the slabs is untested.", "warnings": ["Nothing tests how far the two crystals would react in time, or whether this interface could be grown. Other faces, endings or oxygen contents can give very different values."], "substrate": {"formula": "MoTe2", "space_group": "P6_3/mmc", "lattice_lengths_A": [3.546, 3.546, 14.239], "face": "(0001)", "cells_in_the_ending": 1, "outer_planes_before_relaxing": "Te, Mo at 1.8 Å", "on_the_relaxed_bare_face": "each element's outermost atom lies at a depth of 0.0 Å for Te and 1.8 Å for Mo", "hse06_gap_eV": 1.21, "r2scan_rvv10_gap_without_spin_orbit_coupling_eV": 0.9, "spin_orbit_coupling_included": true, "bare_ionisation_energy_eV": 5.14, "bare_electron_affinity_eV": 3.93}, "film": {"formula": "SiS2", "space_group": "Ibam", "lattice_lengths_A": [5.58, 9.494, 5.525], "face": "(100)", "cells_in_the_ending": 1, "outer_planes_before_relaxing": "S₂, Si₂ at 1.2 Å, S₂ at 2.3 Å, S₂ at 2.8 Å", "on_the_relaxed_bare_face": "each element's outermost atom lies at a depth of 0.0 Å for S and 1.2 Å for Si", "note": "The lattice lengths are the unstrained crystal's, and the bare levels the strained film's.", "hse06_gap_eV": 3.88, "r2scan_rvv10_gap_without_spin_orbit_coupling_eV": 3.13, "spin_orbit_coupling_included": false, "bare_ionisation_energy_eV": 6.79, "bare_electron_affinity_eV": 2.92}, "fit": "2 cells of SiS₂(100) on 9 of MoTe₂(0001), with [011] along [11-20], in 98.0 Å² and 192 atoms; the film is strained by −3.0% and −3.7% in the plane and +2.3% along its normal", "values": {"valence_offset_eV": -1.77, "conduction_offset_eV": 0.9, "work_of_separation_J_per_m2": 0.15, "shortest_distance_across_A": 3.75, "interface_dipole_eV": -0.11, "alignment": "straddling (type I), with the lower conduction edge in MoTe₂ and the higher valence edge in MoTe₂"}, "standard_errors": {}, "definitions": {"valence_offset_eV": "The film's valence edge less the substrate's.", "conduction_offset_eV": "The film's conduction edge less the substrate's.", "work_of_separation_J_per_m2": "The energy to part the interface into two relaxed slabs, with the film still strained.", "shortest_distance_across_A": "The shortest distance between an atom of the substrate and one of the film.", "interface_dipole_eV": "How far joining raises the film's levels against the substrate's, from where a common vacuum level puts them."}, "search": ["the learned potential PET-MAD, with D3's dispersion, relaxed 32 placings, and has a work of separation of 0.19 J/m² for this one", "MoTe₂ ends, before relaxing and in one cell of its face, in Te, Mo at 1.8 Å", "SiS₂ ends, before relaxing and in one cell of its face, in S₂, Si₂ at 1.2 Å, S₂ at 2.3 Å, S₂ at 2.8 Å"], "other_endings": [], "bonding": "shortest distance across 3.75 Å (S–Te, the film's atom first); contacts within 1.17 times their covalent radii and 0.7 Å of both atoms' shortest: none", "structure": {"cell_A": [[10.637, 0.0, 0.0], [-5.319, 9.212, 0.0], [0.0, 0.0, 61.44]], "symbols": "Te Mo Te Te Mo Te Te Mo Te Te Mo Te Te Mo Te Te Mo Te Te Mo Te Te Mo Te Te Mo Te Te Mo Te Te Mo Te Te Mo Te Te Mo Te Te Mo Te Te Mo Te Te Mo Te Te Mo Te Te Mo Te Te Mo Te Te Mo Te Te Mo Te Te Mo Te Te Mo Te Te Mo Te Te Mo Te Te Mo Te Te Mo Te Te Mo Te Te Mo Te Te Mo Te Te Mo Te Te Mo Te Te Mo Te Te Mo Te Te Mo Te Te Mo Te S S Si Si S S S S Si Si S S S S Si Si S S S S Si Si S S S S Si Si S S S S Si Si S S S S Si Si S S S S Si Si S S S S Si Si S S S S Si Si S S S S Si Si S S S S Si Si S S S S Si Si S S S S Si Si S S", "substrate_atoms": 108, "positions_from_the_learned_potential_A": [[1.77, 1.02, 6.8], [-0.01, 2.05, 8.59], [1.77, 1.02, 10.38], [0.0, 2.05, 13.86], [1.77, 1.02, 15.65], [0.0, 2.05, 17.45], [1.77, 1.02, 20.98], [0.0, 2.05, 22.77], [1.77, 1.02, 24.57], [0.01, 2.05, 28.04], [1.78, 1.03, 29.84], [0.01, 2.05, 31.63], [-0.0, 4.09, 6.8], [-1.78, 5.12, 8.59], [-0.01, 4.09, 10.38], [-1.77, 5.12, 13.86], [0.0, 4.09, 15.65], [-1.77, 5.12, 17.45], [0.0, 4.09, 20.98], [-1.77, 5.12, 22.77], [0.0, 4.09, 24.57], [-1.76, 5.12, 28.04], [0.01, 4.1, 29.84], [-1.77, 5.13, 31.61], [-1.78, 7.17, 6.8], [-3.55, 8.19, 8.59], [-1.78, 7.16, 10.38], [-3.55, 8.19, 13.86], [-1.77, 7.17, 15.65], [-3.55, 8.19, 17.45], [-1.77, 7.17, 20.98], [-3.55, 8.19, 22.77], [-1.77, 7.17, 24.57], [-3.55, 8.19, 28.04], [-1.77, 7.17, 29.82], [-3.54, 8.19, 31.62], [5.31, 1.02, 6.8], [3.54, 2.05, 8.59], [5.31, 1.02, 10.38], [3.55, 2.05, 13.86], [5.32, 1.02, 15.65], [3.55, 2.05, 17.45], [5.32, 1.02, 20.98], [3.55, 2.05, 22.77], [5.32, 1.02, 24.57], [3.56, 2.05, 28.05], [5.33, 1.03, 29.84], [3.56, 2.04, 31.64], [3.54, 4.09, 6.8], [1.77, 5.12, 8.59], [3.54, 4.09, 10.38], [1.77, 5.12, 13.86], [3.55, 4.09, 15.65], [1.77, 5.12, 17.45], [3.55, 4.09, 20.98], [1.77, 5.12, 22.77], [3.55, 4.09, 24.57], [1.78, 5.12, 28.05], [3.55, 4.1, 29.85], [1.78, 5.12, 31.64], [1.77, 7.17, 6.8], [-0.01, 8.19, 8.59], [1.77, 7.16, 10.38], [0.0, 8.19, 13.86], [1.77, 7.17, 15.65], [0.0, 8.19, 17.45], [1.77, 7.17, 20.98], [0.0, 8.19, 22.77], [1.77, 7.17, 24.57], [0.01, 8.19, 28.04], [1.78, 7.17, 29.84], [-0.0, 8.19, 31.61], [8.86, 1.02, 6.8], [7.08, 2.05, 8.59], [8.86, 1.02, 10.38], [7.09, 2.05, 13.86], [8.86, 1.02, 15.65], [7.09, 2.05, 17.45], [8.86, 1.02, 20.98], [7.09, 2.05, 22.77], [8.86, 1.02, 24.57], [7.1, 2.05, 28.04], [8.88, 1.02, 29.83], [7.11, 2.04, 31.62], [7.09, 4.09, 6.8], [5.31, 5.12, 8.59], [7.09, 4.09, 10.38], [5.32, 5.12, 13.86], [7.09, 4.09, 15.65], [5.32, 5.12, 17.45], [7.09, 4.09, 20.98], [5.32, 5.12, 22.77], [7.09, 4.09, 24.57], [5.32, 5.12, 28.05], [7.1, 4.09, 29.84], [5.34, 5.12, 31.64], [5.31, 7.17, 6.8], [3.54, 8.19, 8.59], [5.31, 7.16, 10.38], [3.55, 8.19, 13.86], [5.32, 7.17, 15.65], [3.55, 8.19, 17.45], [5.32, 7.17, 20.98], [3.55, 8.19, 22.77], [5.32, 7.17, 24.57], [3.55, 8.19, 28.04], [5.33, 7.17, 29.84], [3.56, 8.19, 31.63], [4.71, 0.36, 54.64], [0.06, 6.11, 54.63], [-1.61, 5.54, 53.46], [7.7, 3.23, 53.46], [-1.28, 3.81, 52.28], [6.04, 2.66, 52.28], [2.07, 4.95, 51.7], [2.7, 1.52, 51.69], [1.05, 0.93, 50.5], [2.38, 3.24, 50.5], [4.03, 3.82, 49.31], [0.73, 2.66, 49.31], [4.73, 0.35, 48.84], [0.04, 6.13, 48.84], [-1.6, 5.54, 47.64], [7.7, 3.24, 47.65], [-1.29, 3.82, 46.45], [6.06, 2.65, 46.45], [2.07, 4.95, 45.99], [2.7, 1.52, 45.99], [1.06, 0.93, 44.79], [2.39, 3.24, 44.79], [4.03, 3.82, 43.59], [0.74, 2.65, 43.59], [4.73, 0.35, 43.14], [0.04, 6.13, 43.14], [-1.6, 5.54, 41.94], [7.7, 3.24, 41.94], [-1.29, 3.82, 40.74], [6.06, 2.65, 40.74], [2.07, 4.96, 40.3], [2.71, 1.51, 40.28], [1.06, 0.93, 39.09], [2.38, 3.24, 39.11], [4.03, 3.82, 37.91], [0.75, 2.65, 37.9], [4.67, 0.26, 37.31], [0.19, 6.04, 37.21], [-1.53, 5.49, 36.1], [7.66, 3.26, 36.22], [-1.3, 3.7, 34.99], [-1.81, 7.19, 34.86], [7.37, 4.96, 54.64], [8.04, 1.5, 54.63], [6.37, 0.93, 53.46], [-0.28, 7.84, 53.46], [1.38, 8.42, 52.28], [-1.94, 7.27, 52.28], [10.05, 0.35, 51.7], [5.36, 6.12, 51.69], [3.71, 5.54, 50.5], [5.04, 7.84, 50.5], [-3.94, 8.43, 49.31], [3.39, 7.26, 49.31], [7.39, 4.95, 48.84], [8.02, 1.52, 48.84], [6.38, 0.93, 47.64], [-0.27, 7.84, 47.65], [1.37, 8.43, 46.45], [-1.92, 7.26, 46.45], [10.05, 0.35, 45.99], [5.36, 6.13, 45.99], [3.72, 5.54, 44.79], [5.04, 7.84, 44.79], [-3.95, 8.43, 43.59], [3.4, 7.26, 43.59], [7.39, 4.95, 43.14], [8.02, 1.52, 43.14], [6.38, 0.93, 41.94], [-0.27, 7.84, 41.94], [1.37, 8.43, 40.74], [-1.92, 7.26, 40.74], [10.05, 0.35, 40.28], [5.37, 6.12, 40.28], [3.72, 5.54, 39.11], [5.04, 7.84, 39.09], [-3.95, 8.43, 37.88], [3.4, 7.25, 37.89], [7.43, 5.05, 37.31], [7.96, 1.55, 37.44], [6.33, 0.96, 36.22], [-0.19, 7.8, 36.1], [1.47, 8.49, 34.99], [5.95, 2.71, 35.08]], "relaxed_positions_A": [[1.77, 1.02, 6.8], [-0.01, 2.05, 8.59], [1.77, 1.02, 10.38], [0.0, 2.05, 13.86], [1.77, 1.02, 15.65], [0.0, 2.05, 17.45], [1.77, 1.02, 20.98], [0.0, 2.05, 22.77], [1.77, 1.02, 24.57], [0.01, 2.05, 28.04], [1.78, 1.03, 29.83], [0.01, 2.04, 31.62], [-0.0, 4.09, 6.8], [-1.78, 5.12, 8.59], [-0.01, 4.09, 10.38], [-1.77, 5.12, 13.86], [0.0, 4.09, 15.65], [-1.77, 5.12, 17.45], [0.0, 4.09, 20.98], [-1.77, 5.12, 22.77], [0.0, 4.09, 24.57], [-1.77, 5.12, 28.04], [0.01, 4.1, 29.84], [-1.77, 5.13, 31.61], [-1.78, 7.17, 6.8], [-3.55, 8.19, 8.59], [-1.78, 7.16, 10.38], [-3.55, 8.19, 13.86], [-1.77, 7.17, 15.65], [-3.55, 8.19, 17.45], [-1.77, 7.17, 20.98], [-3.55, 8.19, 22.77], [-1.77, 7.17, 24.57], [-3.55, 8.19, 28.03], [-1.78, 7.17, 29.82], [-3.55, 8.19, 31.62], [5.31, 1.02, 6.8], [3.54, 2.05, 8.59], [5.31, 1.02, 10.38], [3.55, 2.05, 13.86], [5.32, 1.02, 15.65], [3.55, 2.05, 17.45], [5.32, 1.02, 20.98], [3.55, 2.05, 22.77], [5.32, 1.02, 24.57], [3.55, 2.05, 28.04], [5.33, 1.03, 29.83], [3.55, 2.04, 31.63], [3.54, 4.09, 6.8], [1.77, 5.12, 8.59], [3.54, 4.09, 10.38], [1.77, 5.12, 13.86], [3.55, 4.09, 15.65], [1.77, 5.12, 17.45], [3.55, 4.09, 20.98], [1.77, 5.12, 22.77], [3.55, 4.09, 24.57], [1.78, 5.12, 28.05], [3.55, 4.1, 29.85], [1.77, 5.12, 31.64], [1.77, 7.17, 6.8], [-0.01, 8.19, 8.59], [1.77, 7.16, 10.38], [0.0, 8.19, 13.86], [1.77, 7.17, 15.65], [0.0, 8.19, 17.45], [1.77, 7.17, 20.98], [0.0, 8.19, 22.77], [1.77, 7.17, 24.57], [0.01, 8.19, 28.04], [1.78, 7.16, 29.84], [-0.01, 8.19, 31.61], [8.86, 1.02, 6.8], [7.08, 2.05, 8.59], [8.86, 1.02, 10.38], [7.09, 2.05, 13.86], [8.86, 1.02, 15.65], [7.09, 2.05, 17.45], [8.86, 1.02, 20.98], [7.09, 2.05, 22.77], [8.86, 1.02, 24.57], [7.1, 2.05, 28.04], [8.88, 1.02, 29.83], [7.11, 2.04, 31.61], [7.09, 4.09, 6.8], [5.31, 5.12, 8.59], [7.09, 4.09, 10.38], [5.32, 5.12, 13.86], [7.09, 4.09, 15.65], [5.32, 5.12, 17.45], [7.09, 4.09, 20.98], [5.32, 5.12, 22.77], [7.09, 4.09, 24.57], [5.32, 5.11, 28.04], [7.1, 4.09, 29.83], [5.33, 5.12, 31.63], [5.31, 7.17, 6.8], [3.54, 8.19, 8.59], [5.31, 7.16, 10.38], [3.55, 8.19, 13.86], [5.32, 7.17, 15.65], [3.55, 8.19, 17.45], [5.32, 7.17, 20.98], [3.55, 8.19, 22.77], [5.32, 7.17, 24.57], [3.55, 8.18, 28.04], [5.32, 7.16, 29.83], [3.56, 8.19, 31.62], [4.71, 0.36, 54.64], [0.06, 6.11, 54.63], [-1.61, 5.54, 53.45], [7.7, 3.23, 53.46], [-1.28, 3.81, 52.27], [6.04, 2.66, 52.28], [2.07, 4.95, 51.69], [2.7, 1.52, 51.69], [1.05, 0.93, 50.49], [2.38, 3.24, 50.49], [4.03, 3.82, 49.3], [0.73, 2.66, 49.3], [4.73, 0.35, 48.84], [0.04, 6.13, 48.84], [-1.6, 5.54, 47.64], [7.7, 3.24, 47.64], [-1.29, 3.82, 46.45], [6.06, 2.65, 46.44], [2.07, 4.95, 45.99], [2.7, 1.52, 45.99], [1.06, 0.93, 44.79], [2.39, 3.24, 44.79], [4.03, 3.82, 43.59], [0.74, 2.65, 43.59], [4.73, 0.35, 43.13], [0.04, 6.13, 43.13], [-1.6, 5.54, 41.93], [7.7, 3.24, 41.93], [-1.29, 3.82, 40.74], [6.06, 2.65, 40.73], [2.07, 4.96, 40.31], [2.71, 1.51, 40.29], [1.06, 0.93, 39.1], [2.39, 3.24, 39.11], [4.03, 3.82, 37.91], [0.74, 2.65, 37.91], [4.67, 0.27, 37.35], [0.18, 6.04, 37.25], [-1.53, 5.49, 36.12], [7.67, 3.25, 36.25], [-1.29, 3.69, 35.03], [-1.82, 7.2, 34.9], [7.37, 4.96, 54.64], [8.04, 1.5, 54.63], [6.37, 0.93, 53.45], [-0.28, 7.84, 53.46], [1.38, 8.42, 52.27], [-1.94, 7.27, 52.28], [10.05, 0.35, 51.69], [5.36, 6.12, 51.69], [3.71, 5.54, 50.49], [5.04, 7.84, 50.49], [-3.94, 8.43, 49.3], [3.39, 7.26, 49.3], [7.39, 4.95, 48.84], [8.02, 1.52, 48.84], [6.38, 0.93, 47.64], [-0.27, 7.84, 47.64], [1.37, 8.43, 46.45], [-1.92, 7.26, 46.44], [10.05, 0.35, 45.99], [5.36, 6.13, 45.99], [3.72, 5.54, 44.79], [5.04, 7.84, 44.79], [-3.95, 8.43, 43.59], [3.4, 7.26, 43.59], [7.39, 4.95, 43.13], [8.02, 1.52, 43.13], [6.38, 0.93, 41.93], [-0.27, 7.84, 41.93], [1.37, 8.43, 40.74], [-1.92, 7.26, 40.73], [10.05, 0.35, 40.3], [5.37, 6.12, 40.29], [3.72, 5.54, 39.11], [5.05, 7.84, 39.1], [-3.95, 8.43, 37.89], [3.4, 7.25, 37.91], [7.43, 5.05, 37.34], [7.97, 1.55, 37.47], [6.34, 0.95, 36.25], [-0.19, 7.8, 36.12], [1.48, 8.49, 35.04], [5.95, 2.71, 35.13]], "largest_force_eV_per_A": 0.014}, "run_times": ["structure search with the learned potential PET-MAD and D3 (192 atoms): 240 s on 16 vCPUs (Intel Xeon).", "r²SCAN+rVV10 potentials and edges of a bulk crystal in our DFT code, 2 runs (6 atoms): 4 s each on 16 vCPUs (AMD EPYC).", "HSE06 band edges of a bulk crystal in our DFT code, 2 runs (6 atoms): 7 to 31 s each on 16 vCPUs (AMD EPYC, Intel Xeon).", "r²SCAN+rVV10 relaxation of a slab in our DFT code, 3 runs (84 to 192 atoms): 56 to 328 s each on 16 vCPUs (AMD EPYC, Intel Xeon).", "r²SCAN+rVV10 single point of a slab in our DFT code, 3 runs (84 to 192 atoms): 35 to 182 s each on 16 vCPUs (AMD EPYC, Intel Xeon)."]}